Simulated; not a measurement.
{"material": "Fm-3m K₂SiF₆(111) on P6₃/mmc InSe(0001)", "family": "junctions of semiconductors and insulators", "design": {"substrate": "InSe", "film": "K2SiF6", "fit": 1}, "method": "One abrupt interface between two stoichiometric slabs in vacuum, at 0 K, with the film strained to the substrate. Indices are on the axes of each space group's standard setting. Each crystal was relaxed beforehand in r²SCAN+rVV10 in VASP. The learned potential PET-MAD ranked its faces and endings, and with D3 chose the arrangement, and but for magnetic metals and some other magnets set the film's thinning and inner displacements and each slab's far face, which DFT holds as they are. r²SCAN+rVV10 in our DFT code (PAW, 480 eV, dipole correction) relaxed up to 6 Å on each side of the interface, and the same atoms of each slab alone, for up to three pairs of endings. The values are those of the pair with the highest work of separation less the cost of its two cuts, which is the potential's less what the bare slabs gain in DFT. Band edges are those of the unstrained bulk crystals in HSE06, plus any spin–orbit shift from r²SCAN in VASP, lined up by the atoms' potentials in each slab's middle, and followed to the interface along any field there.", "check_against_measurements": {"summary": "The valence offsets were compared with published measurements on 103 pairs, whatever face was measured, and the conduction offsets on 40, many of them derived from measured gaps. They were 0.91 and 0.93 eV off (root mean square). Half of the valence offsets were within 0.38 eV, but 19 missed by over 1 eV, and the worst by 3.9 eV. Sorted afterwards, those with a face that is said to be made neutral by a partly filled plane, or with a warning of a field, did no better than predicting no change, and those with a gap of over 6 eV were about 1.2 eV off. The work and the dipole are unchecked. About a fifth of the library was added after this comparison: most of its magnets, ordered alloys and semimetals, every crystal of over 24 atoms, and those with Pr, Nd or a noble gas.", "properties": {"valence offset": {"bar": "missed, with a mean error in a change of 0.92 eV, against a bar of 0.35 and 1.76 for predicting no change", "least_change_taken_as_resolved": "0.95 eV"}, "conduction offset": {"bar": "missed, with a mean error in a change of 0.70 eV, against a bar of 0.35 and 1.42 for predicting no change", "least_change_taken_as_resolved": "0.95 eV"}}}, "known_limit": "Our DFT code often warns that a k-mesh, which is shifted off Γ, lacks the crystal's symmetry. For 107 bulk crystals with that warning, the HSE06 gaps were within 0.1 eV of VASP's. Its effect on the slabs is untested.", "warnings": ["Nothing tests how far the two crystals would react in time, or whether this interface could be grown. Other faces, endings or oxygen contents can give very different values."], "substrate": {"formula": "InSe", "space_group": "P6_3/mmc", "lattice_lengths_A": [4.026, 4.026, 16.911], "face": "(0001)", "cells_in_the_ending": 1, "outer_planes_before_relaxing": "Se, In at 1.3 Å", "on_the_relaxed_bare_face": "each element's outermost atom lies at a depth of 0.0 Å for Se and 1.3 Å for In", "hse06_gap_eV": 1.12, "r2scan_rvv10_gap_without_spin_orbit_coupling_eV": 0.81, "spin_orbit_coupling_included": true, "bare_ionisation_energy_eV": 5.69, "bare_electron_affinity_eV": 4.57}, "film": {"formula": "K2SiF6", "space_group": "Fm-3m", "lattice_lengths_A": [7.905, 7.905, 7.905], "face": "(111)", "cells_in_the_ending": 1, "outer_planes_before_relaxing": "KF₃, Si at 1.1 Å, KF₃ at 2.2 Å", "on_the_relaxed_bare_face": "each element's outermost atom lies at a depth of 0.0 Å for K, 0.3 Å for F and 1.2 Å for Si", "note": "The lattice lengths are the unstrained crystal's, and the bare levels the strained film's.", "hse06_gap_eV": 10.2, "r2scan_rvv10_gap_without_spin_orbit_coupling_eV": 8.76, "spin_orbit_coupling_included": false, "bare_ionisation_energy_eV": 9.17, "bare_electron_affinity_eV": -1.04}, "fit": "4 cells of K₂SiF₆(111) on 7 of InSe(0001), with [1-10] along [5-4-10], in 98.2 Å² and 228 atoms; the film is strained by −4.7% and −4.7% in the plane and +3.8% along its normal", "values": {"valence_offset_eV": -3.81, "conduction_offset_eV": 5.27, "work_of_separation_J_per_m2": 0.18, "shortest_distance_across_A": 3.25, "interface_dipole_eV": -0.33, "alignment": "straddling (type I), with the lower conduction edge in InSe and the higher valence edge in InSe"}, "standard_errors": {}, "definitions": {"valence_offset_eV": "The film's valence edge less the substrate's.", "conduction_offset_eV": "The film's conduction edge less the substrate's.", "work_of_separation_J_per_m2": "The energy to part the interface into two relaxed slabs, with the film still strained.", "shortest_distance_across_A": "The shortest distance between an atom of the substrate and one of the film.", "interface_dipole_eV": "How far joining raises the film's levels against the substrate's, from where a common vacuum level puts them."}, "search": ["the learned potential PET-MAD, with D3's dispersion, relaxed 32 placings, and has a work of separation of 0.20 J/m² for this one", "InSe ends, before relaxing and in one cell of its face, in Se, In at 1.3 Å", "K₂SiF₆ ends, before relaxing and in one cell of its face, in KF₃, Si at 1.1 Å, KF₃ at 2.2 Å"], "other_endings": [], "bonding": "shortest distance across 3.25 Å (K–Se, the film's atom first); contacts within 1.17 times their covalent radii and 0.7 Å of both atoms' shortest: K–Se 5.1 per nm² at 3.25–3.71 Å", "structure": {"cell_A": [[-2.013, 10.459, 0.0], [-8.051, -6.973, 0.0], [0.0, 0.0, 56.0]], "symbols": "Se In In Se Se In In Se Se In In Se Se In In Se Se In In Se Se In In Se Se In In Se Se In In Se Se In In Se Se In In Se Se In In Se Se In In Se Se In In Se Se In In Se Se In In Se Se In In Se Se In In Se Se In In Se Se In In Se Se In In Se Se In In Se K F F F Si F F F K K F F F Si F F F K K F F F Si F F F K K F F F Si F F F K K F F F Si F F F K K F F F Si F F F K K F F F Si F F F K K F F F Si F F F K K F F F Si F F F K K F F F Si F F F K K F F F Si F F F K K F F F Si F F F K K F F F Si F F F K K F F F Si F F F K K F F F Si F F F K K F F F Si F F F K", "substrate_atoms": 84, "positions_from_the_learned_potential_A": [[-6.03, -1.16, 6.95], [-4.02, -2.32, 8.22], [-4.03, -2.32, 11.02], [-6.04, -1.16, 12.29], [-4.03, -2.32, 15.42], [-6.04, -1.16, 16.68], [-6.04, -1.16, 19.47], [-4.03, -2.32, 20.74], [-6.04, -1.16, 23.87], [-4.02, -2.32, 25.14], [-4.04, -2.3, 27.93], [-6.04, -1.16, 29.22], [-8.04, 2.33, 6.95], [-6.03, 1.17, 8.22], [-6.04, 1.16, 11.02], [-8.05, 2.32, 12.29], [-6.04, 1.16, 15.42], [-8.05, 2.32, 16.68], [-8.05, 2.32, 19.47], [-6.04, 1.16, 20.74], [-8.05, 2.32, 23.87], [-6.04, 1.16, 25.13], [-6.05, 1.15, 27.92], [-8.05, 2.32, 29.21], [-4.02, 2.33, 6.95], [-2.01, 1.17, 8.22], [-2.01, 1.16, 11.02], [-4.03, 2.32, 12.29], [-2.01, 1.16, 15.42], [-4.03, 2.32, 16.68], [-4.03, 2.32, 19.47], [-2.01, 1.16, 20.74], [-4.03, 2.32, 23.87], [-2.01, 1.16, 25.15], [-2.01, 1.16, 27.95], [-4.04, 2.31, 29.21], [-6.03, 5.82, 6.95], [-4.02, 4.66, 8.22], [-4.03, 4.65, 11.02], [-6.04, 5.81, 12.29], [-4.03, 4.65, 15.42], [-6.04, 5.81, 16.68], [-6.04, 5.81, 19.47], [-4.03, 4.65, 20.74], [-6.04, 5.81, 23.87], [-4.02, 4.65, 25.13], [-4.01, 4.62, 27.92], [-6.04, 5.8, 29.12], [-8.04, -4.64, 6.95], [-8.05, 4.66, 8.22], [-8.05, 4.65, 11.02], [-8.05, -4.65, 12.29], [-8.05, 4.65, 15.42], [-8.05, -4.65, 16.68], [-8.05, -4.65, 19.47], [-8.05, 4.65, 20.74], [-8.05, -4.65, 23.87], [-8.05, 4.65, 25.14], [-8.09, 4.63, 27.93], [-8.05, -4.65, 29.23], [-2.01, 5.82, 6.95], [-8.05, -2.32, 8.22], [-8.05, -2.32, 11.02], [-2.01, 5.81, 12.29], [-8.05, -2.32, 15.42], [-2.01, 5.81, 16.68], [-2.01, 5.81, 19.47], [-8.05, -2.32, 20.74], [-2.01, 5.81, 23.87], [-8.05, -2.32, 25.14], [-8.04, -2.34, 27.93], [-2.01, 5.8, 29.19], [-2.01, -1.16, 6.95], [-2.01, 8.14, 8.22], [-2.01, 8.13, 11.02], [-2.01, -1.16, 12.29], [-2.01, 8.13, 15.42], [-2.01, -1.16, 16.68], [-2.01, -1.16, 19.47], [-2.01, 8.13, 20.74], [-2.01, -1.16, 23.87], [-2.01, 8.13, 25.13], [-2.01, 8.13, 27.93], [-2.01, -1.17, 29.2], [-7.38, 3.18, 49.05], [-4.26, -0.43, 48.78], [-4.81, 2.45, 48.78], [-7.03, 0.54, 48.78], [-4.36, 3.76, 47.81], [-8.5, 4.46, 46.82], [-7.94, 1.57, 46.82], [-5.71, 3.5, 46.82], [-5.37, 0.85, 46.47], [-4.36, 3.76, 44.28], [-6.28, 1.88, 43.99], [-5.8, -0.45, 43.99], [-4.02, 1.14, 43.99], [-5.36, 0.85, 43.0], [-4.45, -0.17, 42.01], [-4.93, 2.16, 42.01], [-6.71, 0.57, 42.01], [-7.38, 3.18, 41.73], [-5.36, 0.85, 39.54], [-8.29, 4.21, 39.25], [-7.81, 1.87, 39.25], [-6.03, 3.46, 39.25], [-7.38, 3.18, 38.26], [-6.46, 2.15, 37.28], [-6.95, 4.49, 37.27], [-8.73, 2.9, 37.28], [-4.36, 3.76, 36.99], [-7.38, 3.18, 34.78], [-4.25, -0.42, 34.44], [-4.81, 2.47, 34.47], [-7.04, 0.53, 34.46], [-8.39, 0.28, 33.46], [-8.5, 4.46, 32.47], [-7.93, 1.59, 32.51], [-5.72, 3.49, 32.5], [-5.37, 0.86, 32.25], [-6.37, -2.05, 49.05], [-5.27, 4.8, 48.78], [-3.81, -2.78, 48.78], [-6.02, -4.69, 48.78], [-3.35, -1.47, 47.81], [-7.49, -0.77, 46.82], [-6.93, -3.66, 46.82], [-4.71, -1.73, 46.82], [-6.37, 6.08, 46.47], [-3.35, -1.47, 44.28], [-5.28, -3.35, 43.99], [-6.8, 4.78, 43.99], [-5.02, 6.37, 43.99], [-6.37, 6.08, 43.0], [-5.45, 5.06, 42.01], [-3.93, -3.07, 42.01], [-5.71, -4.66, 42.01], [-6.37, -2.05, 41.73], [-6.37, 6.08, 39.54], [-7.29, -1.02, 39.25], [-6.8, -3.36, 39.25], [-5.02, -1.77, 39.25], [-6.37, -2.05, 38.26], [-5.45, -3.08, 37.28], [-5.94, -0.74, 37.27], [-7.72, -2.33, 37.28], [-3.35, -1.47, 36.99], [-6.37, -2.05, 34.78], [-5.26, 4.8, 34.45], [-3.8, -2.75, 34.46], [-6.04, -4.7, 34.44], [-7.39, -4.95, 33.44], [-7.49, -0.77, 32.49], [-6.94, -3.64, 32.48], [-4.71, -1.73, 32.48], [-6.38, 6.08, 32.34], [-3.36, 6.66, 49.05], [-8.28, -3.91, 48.78], [-8.84, -1.03, 48.78], [-3.0, 4.02, 48.78], [-8.39, 0.27, 47.81], [-4.47, 7.95, 46.82], [-3.91, 5.06, 46.82], [-1.69, 6.98, 46.82], [-1.34, 4.34, 46.47], [-8.38, 0.27, 44.28], [-2.26, 5.37, 43.99], [-1.77, 3.03, 43.99], [-8.04, -2.35, 43.99], [-1.34, 4.34, 43.0], [-8.47, -3.66, 42.01], [-8.96, -1.32, 42.01], [-2.69, 4.06, 42.01], [-3.35, 6.67, 41.73], [-1.34, 4.34, 39.54], [-4.27, 7.69, 39.25], [-3.78, 5.36, 39.25], [-2.0, 6.95, 39.25], [-3.35, 6.66, 38.26], [-2.44, 5.64, 37.28], [-2.92, 7.97, 37.27], [-4.7, 6.38, 37.28], [-8.38, 0.27, 36.99], [-3.35, 6.67, 34.78], [-8.28, -3.92, 34.45], [-8.84, -1.03, 34.45], [-3.01, 4.03, 34.46], [-4.36, 3.76, 33.46], [-4.46, 7.94, 32.49], [-3.91, 5.06, 32.48], [-1.7, 7.0, 32.5], [-1.35, 4.35, 32.27], [-2.35, 1.43, 49.05], [-9.29, 1.32, 48.78], [-7.83, -6.26, 48.78], [-1.99, -1.21, 48.78], [-7.38, -4.96, 47.81], [-3.46, 2.72, 46.82], [-2.91, -0.17, 46.82], [-0.68, 1.75, 46.82], [-2.35, 9.57, 46.47], [-7.38, -4.96, 44.28], [-1.25, 0.14, 43.99], [-2.78, 8.26, 43.99], [-9.05, 2.88, 43.99], [-2.35, 9.57, 43.0], [-9.48, 1.57, 42.01], [-7.95, -6.55, 42.01], [-1.68, -1.17, 42.01], [-2.35, 1.44, 41.73], [-2.35, 9.57, 39.54], [-3.26, 2.46, 39.25], [-2.78, 0.13, 39.25], [-1.0, 1.72, 39.25], [-2.35, 1.44, 38.26], [-1.43, 0.41, 37.28], [-1.91, 2.74, 37.27], [-3.7, 1.16, 37.28], [-7.38, -4.96, 36.99], [-2.35, 1.44, 34.78], [-9.28, 1.31, 34.47], [-7.83, -6.26, 34.44], [-2.0, -1.2, 34.44], [-3.35, -1.46, 33.44], [-3.45, 2.7, 32.52], [-2.9, -0.16, 32.47], [-0.71, 1.76, 32.49], [-2.35, 9.57, 32.26]], "relaxed_positions_A": [[-6.03, -1.16, 6.95], [-4.02, -2.32, 8.22], [-4.03, -2.32, 11.02], [-6.04, -1.16, 12.29], [-4.03, -2.32, 15.42], [-6.04, -1.16, 16.68], [-6.04, -1.16, 19.47], [-4.03, -2.32, 20.74], [-6.04, -1.16, 23.87], [-4.02, -2.32, 25.14], [-4.04, -2.3, 27.93], [-6.04, -1.16, 29.22], [-8.04, 2.33, 6.95], [-6.03, 1.17, 8.22], [-6.04, 1.16, 11.02], [-8.05, 2.32, 12.29], [-6.04, 1.16, 15.42], [-8.05, 2.32, 16.68], [-8.05, 2.32, 19.47], [-6.04, 1.16, 20.74], [-8.05, 2.32, 23.87], [-6.04, 1.16, 25.13], [-6.05, 1.15, 27.92], [-8.05, 2.32, 29.21], [-4.02, 2.33, 6.95], [-2.01, 1.17, 8.22], [-2.01, 1.16, 11.02], [-4.03, 2.32, 12.29], [-2.01, 1.16, 15.42], [-4.03, 2.32, 16.68], [-4.03, 2.32, 19.47], [-2.01, 1.16, 20.74], [-4.03, 2.32, 23.87], [-2.01, 1.16, 25.15], [-2.01, 1.16, 27.95], [-4.04, 2.31, 29.21], [-6.03, 5.82, 6.95], [-4.02, 4.66, 8.22], [-4.03, 4.65, 11.02], [-6.04, 5.81, 12.29], [-4.03, 4.65, 15.42], [-6.04, 5.81, 16.68], [-6.04, 5.81, 19.47], [-4.03, 4.65, 20.74], [-6.04, 5.81, 23.87], [-4.02, 4.65, 25.13], [-4.01, 4.62, 27.92], [-6.04, 5.8, 29.12], [-8.04, -4.64, 6.95], [-8.05, 4.66, 8.22], [-8.05, 4.65, 11.02], [-8.05, -4.65, 12.29], [-8.05, 4.65, 15.42], [-8.05, -4.65, 16.68], [-8.05, -4.65, 19.47], [-8.05, 4.65, 20.74], [-8.05, -4.65, 23.87], [-8.05, 4.65, 25.14], [-8.09, 4.63, 27.93], [-8.05, -4.65, 29.23], [-2.01, 5.82, 6.95], [-8.05, -2.32, 8.22], [-8.05, -2.32, 11.02], [-2.01, 5.81, 12.29], [-8.05, -2.32, 15.42], [-2.01, 5.81, 16.68], [-2.01, 5.81, 19.47], [-8.05, -2.32, 20.74], [-2.01, 5.81, 23.87], [-8.05, -2.32, 25.14], [-8.04, -2.34, 27.93], [-2.01, 5.8, 29.19], [-2.01, -1.16, 6.95], [-2.01, 8.14, 8.22], [-2.01, 8.13, 11.02], [-2.01, -1.16, 12.29], [-2.01, 8.13, 15.42], [-2.01, -1.16, 16.68], [-2.01, -1.16, 19.47], [-2.01, 8.13, 20.74], [-2.01, -1.16, 23.87], [-2.01, 8.13, 25.13], [-2.01, 8.13, 27.93], [-2.01, -1.17, 29.2], [-7.38, 3.18, 49.05], [-4.26, -0.43, 48.78], [-4.81, 2.45, 48.78], [-7.03, 0.54, 48.78], [-4.36, 3.76, 47.81], [-8.5, 4.46, 46.82], [-7.94, 1.57, 46.82], [-5.71, 3.5, 46.82], [-5.37, 0.85, 46.47], [-4.36, 3.76, 44.28], [-6.28, 1.88, 43.99], [-5.8, -0.45, 43.99], [-4.02, 1.14, 43.99], [-5.36, 0.85, 43.0], [-4.45, -0.17, 42.01], [-4.93, 2.16, 42.01], [-6.71, 0.57, 42.01], [-7.38, 3.18, 41.73], [-5.36, 0.85, 39.54], [-8.29, 4.21, 39.25], [-7.81, 1.87, 39.25], [-6.03, 3.46, 39.25], [-7.38, 3.18, 38.26], [-6.46, 2.15, 37.28], [-6.95, 4.49, 37.27], [-8.73, 2.9, 37.28], [-4.36, 3.76, 36.99], [-7.38, 3.18, 34.78], [-4.25, -0.42, 34.44], [-4.81, 2.47, 34.47], [-7.04, 0.53, 34.46], [-8.39, 0.28, 33.46], [-8.5, 4.46, 32.47], [-7.93, 1.59, 32.51], [-5.72, 3.49, 32.5], [-5.37, 0.86, 32.25], [-6.37, -2.05, 49.05], [-5.27, 4.8, 48.78], [-3.81, -2.78, 48.78], [-6.02, -4.69, 48.78], [-3.35, -1.47, 47.81], [-7.49, -0.77, 46.82], [-6.93, -3.66, 46.82], [-4.71, -1.73, 46.82], [-6.37, 6.08, 46.47], [-3.35, -1.47, 44.28], [-5.28, -3.35, 43.99], [-6.8, 4.78, 43.99], [-5.02, 6.37, 43.99], [-6.37, 6.08, 43.0], [-5.45, 5.06, 42.01], [-3.93, -3.07, 42.01], [-5.71, -4.66, 42.01], [-6.37, -2.05, 41.73], [-6.37, 6.08, 39.54], [-7.29, -1.02, 39.25], [-6.8, -3.36, 39.25], [-5.02, -1.77, 39.25], [-6.37, -2.05, 38.26], [-5.45, -3.08, 37.28], [-5.94, -0.74, 37.27], [-7.72, -2.33, 37.28], [-3.35, -1.47, 36.99], [-6.37, -2.05, 34.78], [-5.26, 4.8, 34.45], [-3.8, -2.75, 34.46], [-6.04, -4.7, 34.44], [-7.39, -4.95, 33.44], [-7.49, -0.77, 32.49], [-6.94, -3.64, 32.48], [-4.71, -1.73, 32.48], [-6.38, 6.08, 32.34], [-3.36, 6.66, 49.05], [-8.28, -3.91, 48.78], [-8.84, -1.03, 48.78], [-3.0, 4.02, 48.78], [-8.39, 0.27, 47.81], [-4.47, 7.95, 46.82], [-3.91, 5.06, 46.82], [-1.69, 6.98, 46.82], [-1.34, 4.34, 46.47], [-8.38, 0.27, 44.28], [-2.26, 5.37, 43.99], [-1.77, 3.03, 43.99], [-8.04, -2.35, 43.99], [-1.34, 4.34, 43.0], [-8.47, -3.66, 42.01], [-8.96, -1.32, 42.01], [-2.69, 4.06, 42.01], [-3.35, 6.67, 41.73], [-1.34, 4.34, 39.54], [-4.27, 7.69, 39.25], [-3.78, 5.36, 39.25], [-2.0, 6.95, 39.25], [-3.35, 6.66, 38.26], [-2.44, 5.64, 37.28], [-2.92, 7.97, 37.27], [-4.7, 6.38, 37.28], [-8.38, 0.27, 36.99], [-3.35, 6.67, 34.78], [-8.28, -3.92, 34.45], [-8.84, -1.03, 34.45], [-3.01, 4.03, 34.46], [-4.36, 3.76, 33.46], [-4.46, 7.94, 32.49], [-3.91, 5.06, 32.48], [-1.7, 7.0, 32.5], [-1.35, 4.35, 32.27], [-2.35, 1.43, 49.05], [-9.29, 1.32, 48.78], [-7.83, -6.26, 48.78], [-1.99, -1.21, 48.78], [-7.38, -4.96, 47.81], [-3.46, 2.72, 46.82], [-2.91, -0.17, 46.82], [-0.68, 1.75, 46.82], [-2.35, 9.57, 46.47], [-7.38, -4.96, 44.28], [-1.25, 0.14, 43.99], [-2.78, 8.26, 43.99], [-9.05, 2.88, 43.99], [-2.35, 9.57, 43.0], [-9.48, 1.57, 42.01], [-7.95, -6.55, 42.01], [-1.68, -1.17, 42.01], [-2.35, 1.44, 41.73], [-2.35, 9.57, 39.54], [-3.26, 2.46, 39.25], [-2.78, 0.13, 39.25], [-1.0, 1.72, 39.25], [-2.35, 1.44, 38.26], [-1.43, 0.41, 37.28], [-1.91, 2.74, 37.27], [-3.7, 1.16, 37.28], [-7.38, -4.96, 36.99], [-2.35, 1.44, 34.78], [-9.28, 1.31, 34.47], [-7.83, -6.26, 34.44], [-2.0, -1.2, 34.44], [-3.35, -1.46, 33.44], [-3.45, 2.7, 32.52], [-2.9, -0.16, 32.47], [-0.71, 1.76, 32.49], [-2.35, 9.57, 32.26]], "largest_force_eV_per_A": 0.062}, "notes_on_the_results": {"warnings": ["In the slab of K₂SiF₆, the elements' potentials have shifted from the bulk's by amounts that differ by 0.26 eV, and their mean places its edges."]}, "run_times": ["structure search with the learned potential PET-MAD and D3 (228 atoms): 419 s on 16 vCPUs (Intel Xeon).", "r²SCAN+rVV10 potentials and edges of a bulk crystal in our DFT code, 2 runs (8 to 9 atoms): 5 to 8 s each on 16 vCPUs (AMD EPYC, Intel Xeon).", "HSE06 band edges of a bulk crystal in our DFT code, 2 runs (8 to 9 atoms): 10 to 14 s each on 16 vCPUs (AMD EPYC, Intel Xeon).", "r²SCAN+rVV10 relaxation of a slab in our DFT code, 3 runs (84 to 228 atoms): 78 to 262 s each on 16 vCPUs (Intel Xeon).", "r²SCAN+rVV10 single point of a slab in our DFT code, 3 runs (84 to 228 atoms): 36 to 222 s each on 16 vCPUs (Intel Xeon)."]}